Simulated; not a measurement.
{"series": "Ordered monolayers: R = 11-hydroxyundecyl; bare monoclinic HfO₂(-111); 4.58 molecules per nm²", "what_changes": "the head", "about": "These values are gathered from the members' own records, and the series may have further members that aren't given here. A pair of members is compared in the methods that have both. The methods disagree on it if two put it in opposite orders, each by more than any stated margin, and it's otherwise too close to tell if one is within that margin. Signs are counted likewise. A percentage is null where the mean size is within the margin. Agreement between methods doesn't show that they're right.", "quantities": [{"quantity": "the energy of the equation, per molecule, in eV", "methods_and_checks": ["Plane-wave PAW DFT in VASP 6.6.1, at 0 K with no vibrations. rev-vdW-DF2 relaxed the structures, and r²SCAN+rVV10, optB88-vdW and BEEF-vdW are single points on those. These calculations missed our marks against measured monolayers, as their changes of work function are off by 69 to 87%, mostly too negative, and their energies are unchecked. A second, harder search of 55 random layers found a packing over 0.1 eV lower for 3 of them, by up to 0.3 eV (16%). It moved their changes of work function, which depend strongly on the packing, by about 0.14 eV (12%) on average, and by up to 1.6 eV."], "members": [{"member": "R–COOH → RCOO* + H*", "rev-vdW-DF2": -3.01, "r²SCAN+rVV10": -3.28, "optB88-vdW": -3.53, "BEEF-vdW": -2.26}, {"member": "R–PO(OH)₂ → RPO₃H* + H*", "note": "A proton has passed between the cell's heads, which hold 0 and 2 acidic H, so the equation gives only their average form.", "rev-vdW-DF2": -3.58, "r²SCAN+rVV10": -3.9, "optB88-vdW": -4.09, "BEEF-vdW": -2.64}, {"member": "R–SH → RS* + H*", "note": "Protons moved as it relaxed. In each cell the molecules have given 1 to the face, where by the equation they give 2. The values are of the relaxed structure.", "rev-vdW-DF2": -2.11, "r²SCAN+rVV10": -2.3, "optB88-vdW": -2.56, "BEEF-vdW": -1.33}], "agreement": {"margin": 0.1, "all methods": {"on_each_member's_sign": {"agree": 3, "disagree": 0}, "on_each_pair's_order": {"agree": 3, "disagree": 0}}, "r²SCAN+rVV10 against rev-vdW-DF2": {"on_each_member's_sign": {"agree": 3, "disagree": 0}, "on_each_pair's_order": {"agree": 3, "disagree": 0}, "mean_difference": -0.26, "mean_absolute_difference_as_percent_of_the_mean_size": 9.0, "mean_absolute_difference_in_changes_between_members_as_percent_of_their_mean_size": 8.8}, "optB88-vdW against rev-vdW-DF2": {"on_each_member's_sign": {"agree": 3, "disagree": 0}, "on_each_pair's_order": {"agree": 3, "disagree": 0}, "mean_difference": -0.493, "mean_absolute_difference_as_percent_of_the_mean_size": 17.0, "mean_absolute_difference_in_changes_between_members_as_percent_of_their_mean_size": 4.8}, "BEEF-vdW against rev-vdW-DF2": {"on_each_member's_sign": {"agree": 3, "disagree": 0}, "on_each_pair's_order": {"agree": 3, "disagree": 0}, "mean_difference": 0.823, "mean_absolute_difference_as_percent_of_the_mean_size": 28.4, "mean_absolute_difference_in_changes_between_members_as_percent_of_their_mean_size": 12.9}}}, {"quantity": "the change of work function, in eV", "methods_and_checks": ["Plane-wave PAW DFT in VASP 6.6.1, at 0 K with no vibrations. rev-vdW-DF2 relaxed the structures, and r²SCAN+rVV10, optB88-vdW and BEEF-vdW are single points on those. These calculations missed our marks against measured monolayers, as their changes of work function are off by 69 to 87%, mostly too negative, and their energies are unchecked. A second, harder search of 55 random layers found a packing over 0.1 eV lower for 3 of them, by up to 0.3 eV (16%). It moved their changes of work function, which depend strongly on the packing, by about 0.14 eV (12%) on average, and by up to 1.6 eV."], "members": [{"member": "R–COOH → RCOO* + H*", "rev-vdW-DF2": -0.52, "r²SCAN+rVV10": -0.5, "optB88-vdW": -0.5, "BEEF-vdW": -0.4}, {"member": "R–PO(OH)₂ → RPO₃H* + H*", "note": "A proton has passed between the cell's heads, which hold 0 and 2 acidic H, so the equation gives only their average form.", "rev-vdW-DF2": -1.0, "r²SCAN+rVV10": -0.96, "optB88-vdW": -0.98, "BEEF-vdW": -0.88}, {"member": "R–SH → RS* + H*", "note": "Protons moved as it relaxed. In each cell the molecules have given 1 to the face, where by the equation they give 2. The values are of the relaxed structure.", "rev-vdW-DF2": 0.51, "r²SCAN+rVV10": 0.53, "optB88-vdW": 0.52, "BEEF-vdW": 0.57}], "agreement": {"margin": 0.3, "all methods": {"on_each_member's_sign": {"agree": 3, "disagree": 0}, "on_each_pair's_order": {"agree": 3, "disagree": 0}}, "r²SCAN+rVV10 against rev-vdW-DF2": {"on_each_member's_sign": {"agree": 3, "disagree": 0}, "on_each_pair's_order": {"agree": 3, "disagree": 0}, "mean_difference": 0.0267, "mean_absolute_difference_as_percent_of_the_mean_size": 3.9, "mean_absolute_difference_in_changes_between_members_as_percent_of_their_mean_size": 1.3}, "optB88-vdW against rev-vdW-DF2": {"on_each_member's_sign": {"agree": 3, "disagree": 0}, "on_each_pair's_order": {"agree": 3, "disagree": 0}, "mean_difference": 0.0167, "mean_absolute_difference_as_percent_of_the_mean_size": 2.5, "mean_absolute_difference_in_changes_between_members_as_percent_of_their_mean_size": 0.7}, "BEEF-vdW against rev-vdW-DF2": {"on_each_member's_sign": {"agree": 3, "disagree": 0}, "on_each_pair's_order": {"agree": 3, "disagree": 0}, "mean_difference": 0.1, "mean_absolute_difference_as_percent_of_the_mean_size": 14.8, "mean_absolute_difference_in_changes_between_members_as_percent_of_their_mean_size": 4.0}}}]}